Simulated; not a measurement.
{"property": "binding of a point defect to a dislocation", "host": "Nb", "host_structure": "bcc", "dislocation": "1/2⟨111⟩ screw dislocation", "burgers_vector": "1/2⟨111⟩, 2.83 Å long", "line": "⟨111⟩", "defect": "Ag in place of Nb", "series": ["Substitutes for Nb, and its vacancy, at the 1/2⟨111⟩ screw dislocation in Nb, by defect", "Ag in place of Nb at the dislocations of Nb, by dislocation", "Substitutional Ag at the 1/2⟨111⟩ screw dislocation in bcc elements, by host"], "definition": "The defect's energy in the perfect crystal less that at its best place found at the core, each over the same cell without it, so that a positive value means attraction. The defect is defined by the atoms added and removed, and may take any shape.", "cell": "A periodic cell of 405 atoms, 8.5 Å long along the line, has two straight dislocations of opposite sign. Each lies 20 Å from the nearest other, and the cell was strained to cancel its mean normal stresses across the line, which leaves shear stresses of up to 0.1 GPa. One dislocation takes the defect.", "method": "Plane-wave PAW DFT in our DFT code, at 0 K, with no vibrations or spin–orbit coupling. Every run has a cutoff of 330 eV (the middle of its fade, and below the program's default for many elements) and Gaussian smearing of 0.25 eV. PBEsol relaxed the structures, at its own lattice. The values in r²SCAN and RPBE are single points on those, scaled to each one's own volume. Each supercell's energy follows our DFT code's search for lower electronic states, magnetic ones included. The reference is a perfect supercell of 216 atoms with the same length along the line. Forces are under 0.02 eV/Å, with the atoms over 11 Å across the line from the defect held, on a 1×1×2 k-mesh that is shifted by a quarter step. Half-shifted meshes of 2×2×7 and 3×3×7 in the two cells, run from the same moments with no new search, change PBEsol's binding by +0.04 eV, which is added to each method's value. They also decide between places within 0.08 eV.", "search": "At the core the learned potential PET-MAD made 31 relaxations, from unlike sites and from random leaps. DFT relaxed 4 structures: the lowest of those and some sites picked for their strain or bonding. The perfect crystal was searched likewise, with 1 in DFT.", "known_errors": "This kind of calculation narrowly missed its check against measurements. r²SCAN gave 9 of 13 bindings within a factor of 1.5 (median error 18%), while H in Al, N in Fe, O in Ta and Ag in Al were 36 to 70% too weak. Differences between like cases had 13 of 16 signs right, but a median error of 53%, where 50% was allowed. That covers only the hosts Al, Fe, Ni, Cu, Ag, Ta and W. In a test with embedded-atom potentials, this cell bound a vacancy 1% more strongly in W and 7% more strongly in Fe than a cell over twice as wide. In 5 DFT repeats, a line at least half as long again changed the binding by 0.015 eV (3%) on average. In 11 random cases, a search twice as wide and from another seed changed none by over 0.03 eV (3%). On nine bindings in Al, Cu, Mo and W, eight of them in smaller cells, r²SCAN in VASP differed by 0.012 eV (2%) on average, and by at most 0.035 eV (9%). On 27 in Al, Nb and Ta it differed by 0.029 eV (4%) on average, and most for Fe, whose moments differed too: by 0.12 eV (14%) in Ta, and by 0.23 eV in Nb, where our DFT code found no binding. In 58 tests of r²SCAN, PBEsol and RPBE on small cells, these settings gave forces within 0.5% of those at 600 eV with the default cores.", "doubts": ["Some of these results are doubtful; see the notes after them."], "binding_energy_eV": {"PBEsol": -0.09, "r²SCAN": -0.08, "RPBE": -0.07}, "agreement": "All find repulsion. They span 0.02 eV, or 25% of their mean size.", "by_place": {"about": "PBEsol's binding at each unlike place that it relaxed, on the relaxations' mesh, plus the finer meshes' change of the best place's binding. So the other rows can be 0.1 eV off.", "columns": ["x from the core's middle (Å)", "y", "the clean site's volume (% over the crystal's)", "nearest atoms", "binding (eV)"], "rows": [[1.5, 8.8, -0.6, "14 Nb at 2.81–3.34 Å", -0.09], [9.7, -9.7, 0.1, "14 Nb at 2.85–3.28 Å", 0.01, "between the dislocations"], [-1.2, -0.6, 2.8, "12 Nb at 2.78–3.35 Å", -0.13], [-2.6, 1.8, 0.8, "12 Nb at 2.77–3.24 Å", -0.14]]}, "structures_in_PBEsol": {"about": "Of the main states. Atoms are given in Å from the guest, with z along the line, and at the core y normal to {110}. The crystal's nearest neighbours are 2.83 Å apart. A Löwdin charge depends on its basis, and suits only a comparison of the two places.", "clean_core": {"atoms_unlike_the_crystal's_by_common_neighbour_analysis_in_2.83_ang_of_line": {"other": 3}}, "at_the_core": {"ang_from_the_core's_middle": 8.9, "clean_site's_Voronoi_volume_percent_over_the_crystal's": -0.6, "nearest_atoms": "14 Nb at 2.81–3.34 Å", "ang_off_its_site": 0.01, "host_atoms_that_moved_over_0.3_bonds": 0, "Lowdin_charge_e": 0.61, "moment_added_to_the_cell_muB": 0.0, "atoms": ["Ag 0.00 0.00 0.00", "Nb 2.69 0.00 0.83", "Nb -2.70 0.01 -0.80", "Nb 0.00 0.00 -2.84", "Nb -0.01 0.01 2.85", "Nb 1.32 2.36 -1.03", "Nb -1.33 -2.35 1.04", "Nb -1.33 2.36 1.03", "Nb 1.32 -2.36 -1.05", "Nb -1.31 -2.31 -1.79", "Nb 1.30 -2.32 1.79", "Nb 1.30 2.33 1.81", "Nb -1.31 2.32 -1.81", "Nb 2.62 0.00 -2.02", "Nb -2.64 0.01 2.05"]}, "in_the_perfect_crystal": {"nearest_atoms": "14 Nb at 2.85–3.26 Å", "ang_off_its_site": 0.0, "host_atoms_that_moved_over_0.3_bonds": 0, "Lowdin_charge_e": 0.6, "moment_added_to_the_cell_muB": 0.0, "atoms": ["Ag 0.00 0.00 0.00", "Nb 0.00 0.00 2.85", "Nb 0.00 0.00 -2.85", "Nb 2.71 0.00 0.96", "Nb -2.71 0.00 -0.96", "Nb -1.36 2.35 0.96", "Nb 1.36 -2.35 -0.96", "Nb -1.36 -2.35 0.97", "Nb 1.36 2.35 -0.97", "Nb -2.66 0.00 1.88", "Nb 2.66 0.00 -1.88", "Nb 1.33 2.30 1.88", "Nb -1.33 -2.30 -1.88", "Nb 1.33 -2.30 1.88", "Nb -1.33 2.30 -1.88"]}}, "notes_on_the_results": {"doubts": ["The defect is hardly bound or is repelled, so the value is only that of the best place tried, 9 Å from the core's middle, and would tend to zero farther out."]}, "run_times": ["PBEsol relaxation of the host alone in the dipole's cell, with a search for lower electronic states, in our DFT code (405 atoms): 86 s on one H200.", "a search of a defect's sites and shapes, with the learned potential PET-MAD, 2 runs (216 to 405 atoms): 57 to 140 s each on 16 vCPUs (AMD EPYC, Intel Xeon).", "PBEsol relaxation of the defect in the dipole's cell, with a search for lower electronic states, in our DFT code (405 atoms): 76 s on one H100.", "PBEsol relaxation of the defect in the dipole's cell, with a search for lower electronic states, in our DFT code, 3 runs (405 atoms): 79 to 95 s each on one H200.", "PBEsol single point of the host alone in the dipole's cell, on a finer mesh, in our DFT code (405 atoms): 27 s on one H200.", "PBEsol single point of the defect in the dipole's cell, on a finer mesh, in our DFT code (405 atoms): 30 s on one H200.", "PBEsol single point of the defect in the dipole's cell, on a finer mesh, in our DFT code, 2 runs (405 atoms): 29 to 30 s each on one H100.", "r²SCAN single point of the defect in the dipole's cell, with a search for lower electronic states, in our DFT code (405 atoms): 131 s on one H200.", "r²SCAN single point of the host alone in the dipole's cell, with a search for lower electronic states, in our DFT code (405 atoms): 124 s on one H100.", "RPBE single point of the defect in the dipole's cell, with a search for lower electronic states, in our DFT code (405 atoms): 76 s on one H200.", "RPBE single point of the host alone in the dipole's cell, with a search for lower electronic states, in our DFT code (405 atoms): 76 s on one H200.", "PBEsol relaxation of the host alone in the perfect supercell, with a search for lower electronic states, in our DFT code (216 atoms): 707 s on 16 vCPUs (AMD EPYC).", "PBEsol relaxation of the defect in the perfect supercell, with a search for lower electronic states, in our DFT code (216 atoms): 1,047 s on 16 vCPUs (AMD EPYC).", "PBEsol single point of the host alone in the perfect supercell, on a finer mesh, in our DFT code (216 atoms): 22 s on one H200.", "PBEsol single point of the defect in the perfect supercell, on a finer mesh, in our DFT code (216 atoms): 23 s on one H200.", "r²SCAN single point of the defect in the perfect supercell, with a search for lower electronic states, in our DFT code (216 atoms): 1,676 s on 16 vCPUs (AMD EPYC).", "r²SCAN single point of the host alone in the perfect supercell, with a search for lower electronic states, in our DFT code (216 atoms): 1,597 s on 16 vCPUs (AMD EPYC).", "RPBE single point of the defect in the perfect supercell, with a search for lower electronic states, in our DFT code (216 atoms): 950 s on 16 vCPUs (AMD EPYC).", "RPBE single point of the host alone in the perfect supercell, with a search for lower electronic states, in our DFT code (216 atoms): 891 s on 16 vCPUs (AMD EPYC)."]}